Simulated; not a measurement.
{"subject": "A substitution in water: the Si–O bond of Si–OH at a bridgehead of the cage Si(OSiH₂O)₃SiH, attacked in water by OH⁻, with 3 further water molecules", "context": "The cluster is a free molecule that stands for one site of SiO₂, with no lattice to hold it. The etchant is met in TMAH, KOH and ammonia baths. Clusters and etchants are crossed systematically, so this needn't be a workable etch, and one step's rate isn't a film's etch rate.", "cluster_smiles": "O1[SiH2]O[Si:1]2([OH:2])O[SiH2]O[SiH]1O[SiH2]O2", "etchant_smiles": "[OH-:3]", "numbered_atoms": "1 is the centre, 2 leaves it, and 3 or an atom like it attacks. Protons on N, O, S and halogens are free to move, so the names are of the starting forms.", "total_charge": -1, "method": {"search": "A learned potential (OrbMol-v2), with a correction for the solvent that we fitted to DFT, searched at random for the complexes, intermediates and saddles, with protons passing directly or by way of the other molecules. It kept only paths on which the named etchant breaks the named bond, though a water may bind the centre too, and which leave the cluster's other bonds whole. So an attack by another of the molecules, on another bond or on a capping group may be faster. Most of that search ran on a quicker network that we taught to copy the potential, which then refined the lowest. All structures are closed shells, so no path by way of radicals, or of the solid's own electrons and holes, was searched.", "structures_and_vibrations": "B3LYP-D4 in PySCF, in a C-PCM continuum of water with SMD's radii (but at least 2 Å for metals), then converged the lowest candidates, followed each saddle downhill to both its ends by relaxations in short steps, and gave the vibrations, by differences of its forces. Its basis is def2-SVP on H to F, and def2-TZVP on heavier atoms without the main groups' f functions, with diffuse functions on N, chalcogens and halogens. Every structure, vibration and energy here is from DFT or beyond. ", "energies": "Final energies are single points by PySCF, in the def2-TZVPD basis with density fitting, in SMD's continuum of water at 25 °C, with SMD18's radii for Br and I and at least 2 Å for each metal. Elements past Kr have def2's scalar-relativistic core potentials, and there is no other relativity, no spin–orbit coupling and no counterpoise correction. The second continuum is C-PCM, with 1.2 times the van der Waals radii (1.32 Å for H, and at least 2.4 Å for metals) and no surface tensions. The values in a vacuum are on the same structures. There most ions with two or more negative charges don't bind their last electrons, which only the basis holds in.", "charges_and_bond_orders": "Charges, Wiberg's bond orders (both in intrinsic atomic orbitals) and frontier levels are ωB97M-V's in SMD. Atoms are numbered by their lines in that point's own structure, and angles are in degrees.", "free_energies": "A free energy adds to each method's energy the zero-point and thermal terms of a rigid rotor and harmonic oscillator, with Grimme's free-rotor entropy for soft modes, at 1 mol/L. Each state is the lowest arrangement that was found for it, with no symmetry number or entropy of conformers, so values are for one bond. Changes of conformer and of hydrogen bonds, the moves of protons away from an intermediate's centre or within the reactants' and products' complexes, and a metal's uptake of water are all taken to be fast.", "barriers_and_rates": "The barrier is the largest rise in free energy along the path, from the separate reactants, their complex, or any intermediate that is reached before that rise's top. B3LYP-D4, with estimated thermal terms, judges which minima off the path are so reached. But where such a minimum seemed deep enough to raise the barrier, and its way in lay within about 30 kJ/mol of that top, ωB97M-V at 25 °C settles it for all methods. Every method's barrier is along the path that is lowest by ωB97M-V, which needn't be its own lowest. Rates are Eyring's, with no tunnelling or recrossing. The continuum is that of pure water at 25 °C at every temperature, which is a rough stand-in for a hot or concentrated bath, and its own entropy is counted in the energy. Bringing molecules together costs a gas's entropy here, so a barrier from the separate reactants probably grows too fast with temperature, by roughly 15 kJ/mol in 100 K, and these rates give no reliable activation energy."}, "known_errors": "These calculations missed their check against measurements, in every method. On 31 measured rates of molecules in water, ωB97M-V's barriers are 13 kJ/mol (17%) off on average, which is over a hundredfold in rate. It orders 49 of 53 clearly different pairs of molecules' rates rightly, but its differences are about as far off as the measured ones are large. Against 19 etch rates of Si, Ge and their compounds, each taken as one site's barrier, it's 27 kJ/mol (30%) off, and orders only 16 of 21 clear pairs rightly, so it doesn't predict selectivities. Its 22 activation energies are 30 kJ/mol (51%) too low on average. No molecule tested an oxidation, fluoride's attack on Si, or any bond of Si or Ge but Si–O, and nothing tested HfO₂, ZrO₂, a low-k film or any III–V compound but AlN. For Si–O bonds, ωB97M-V's barriers are 13 kJ/mol (19%) too high on average for four methylsiloxanes with H₃O⁺ and OH⁻, but 30 (30%) too low against six etch rates of silica. Water's own path also runs in such a bath, so a barrier above water's doesn't mean that this etchant slows the step. In our own tests, three new searches in place of the one, with an earlier and less thorough way of following them up, moved 102 barriers by 4 kJ/mol (6%) on average, 13 of them by over 10, and by at most 26. Converging and vibrating the structures again in a triple-zeta basis on every atom moved 21 smaller cases' barriers by 1.2 kJ/mol (1.4%) on average, and by at most 4. The forces leave out the grid's response. Adding it, on a finer grid, moved 34 structures' free energies by 0.3 kJ/mol on average (0.4% of a typical barrier), and by at most 3.", "separate_reactants": {"about": "The zero of every level is the cluster alone at 1 mol/L, and the etchant together with its waters at 1 mol/L, each in the continuum.", "cluster": {"centre": "Si2", "centre's_charge": 1.95, "centre's_neighbours": [{"atoms": "Si2–O1", "group": "OH, which leaves", "length_ang": 1.62, "bond_order": 0.79, "charge": -0.9, "hydrogen_bonds_accepted": 0}, {"atoms": "Si2–O3", "group": "O(Si)", "length_ang": 1.624, "bond_order": 0.72, "charge": -1.01, "hydrogen_bonds_accepted": 0, "angle_from_the_leaving_atom": 107}, {"atoms": "Si2–O9", "group": "O(Si)", "length_ang": 1.628, "bond_order": 0.71, "charge": -1.02, "hydrogen_bonds_accepted": 0, "angle_from_the_leaving_atom": 112}, {"atoms": "Si2–O12", "group": "O(Si)", "length_ang": 1.628, "bond_order": 0.71, "charge": -1.02, "hydrogen_bonds_accepted": 0, "angle_from_the_leaving_atom": 111}], "highest_filled_eV": -10.723, "lowest_empty_eV": 0.723, "imaginary_modes_counted_as_real_per_cm": ["5i"]}, "etchant_with_its_waters": {"molecules": "OH⁻ + 3 H₂O", "highest_filled_eV": -9.85}}, "mechanism": "associative: the centre takes a new group, and the bond breaks afterwards", "lowest_path_found": [{"point": "the reactants' complex", "molecules": "Si₅H₇O₇⁻ + 4 H₂O", "free_energy_at_25_C_kJ_per_mol": {"ωB97M-V": -17.4, "PBE0-D3(BJ)": -15.4, "r²SCAN-D4": -19.2, "LC-ωPBE-D3(BJ)": -11.6, "ωB97M-V in C-PCM": -18.1}, "energy_without_thermal_terms_by_ωB97M-V_kJ_per_mol": -97.8, "centre": "Si4", "centre's_charge": 1.86, "centre's_neighbours": [{"atoms": "Si4–O5", "group": "O, which leaves", "length_ang": 1.567, "bond_order": 1.04, "charge": -1.07, "hydrogen_bonds_accepted": 2}, {"atoms": "Si4–O3", "group": "O(Si)", "length_ang": 1.655, "bond_order": 0.66, "charge": -1.02, "hydrogen_bonds_accepted": 0, "angle_from_the_leaving_atom": 114}, {"atoms": "Si4–O6", "group": "O(Si)", "length_ang": 1.653, "bond_order": 0.67, "charge": -1.02, "hydrogen_bonds_accepted": 0, "angle_from_the_leaving_atom": 114}, {"atoms": "Si4–O12", "group": "O(Si)", "length_ang": 1.668, "bond_order": 0.64, "charge": -1.01, "hydrogen_bonds_accepted": 1, "angle_from_the_leaving_atom": 114}]}, {"point": "saddle 1", "what": "Between the two ends of its descents, Si4–O13 forms and H19 moves from O13 to O5.", "unstable_mode_per_cm": "188i", "that_mode_mostly_changes": ["Si4–O13", "O13–H19"], "free_energy_at_25_C_kJ_per_mol": {"ωB97M-V": 46.0, "PBE0-D3(BJ)": 51.4, "r²SCAN-D4": 43.5, "LC-ωPBE-D3(BJ)": 53.2, "ωB97M-V in C-PCM": 43.5}, "energy_without_thermal_terms_by_ωB97M-V_kJ_per_mol": -32.0, "centre": "Si4", "centre's_charge": 1.9, "centre's_neighbours": [{"atoms": "Si4–O5", "group": "OH, which leaves", "length_ang": 1.632, "bond_order": 0.78, "charge": -0.91, "hydrogen_bonds_accepted": 0}, {"atoms": "Si4–O3", "group": "O(Si)", "length_ang": 1.67, "bond_order": 0.65, "charge": -1.02, "hydrogen_bonds_accepted": 0, "angle_from_the_leaving_atom": 100}, {"atoms": "Si4–O6", "group": "O(Si)", "length_ang": 1.64, "bond_order": 0.69, "charge": -1.01, "hydrogen_bonds_accepted": 0, "angle_from_the_leaving_atom": 118}, {"atoms": "Si4–O12", "group": "O(Si)", "length_ang": 1.638, "bond_order": 0.69, "charge": -1.01, "hydrogen_bonds_accepted": 0, "angle_from_the_leaving_atom": 118}, {"atoms": "Si4–O13", "group": "OH", "length_ang": 2.488, "bond_order": 0.17, "charge": -0.91, "hydrogen_bonds_accepted": 2, "angle_from_the_leaving_atom": 75}], "other_changing_bonds": [{"atoms": "O13–H19", "length_ang": 1.917, "bond_order": 0.06}]}, {"point": "intermediate 1", "what": "an adduct", "molecules": "Si₅H₉O₈⁻ + 3 H₂O", "free_energy_at_25_C_kJ_per_mol": {"ωB97M-V": 0.4, "PBE0-D3(BJ)": 9.7, "r²SCAN-D4": 2.7, "LC-ωPBE-D3(BJ)": 7.5, "ωB97M-V in C-PCM": -1.3}, "energy_without_thermal_terms_by_ωB97M-V_kJ_per_mol": -89.1, "centre": "Si4", "centre's_charge": 1.85, "centre's_neighbours": [{"atoms": "Si4–O5", "group": "OH, which leaves", "length_ang": 1.691, "bond_order": 0.69, "charge": -0.88, "hydrogen_bonds_accepted": 1}, {"atoms": "Si4–O3", "group": "O(Si)", "length_ang": 1.785, "bond_order": 0.53, "charge": -1.02, "hydrogen_bonds_accepted": 0, "angle_from_the_leaving_atom": 89}, {"atoms": "Si4–O6", "group": "O(Si)", "length_ang": 1.7, "bond_order": 0.6, "charge": -1.0, "hydrogen_bonds_accepted": 1, "angle_from_the_leaving_atom": 123}, {"atoms": "Si4–O12", "group": "O(Si)", "length_ang": 1.684, "bond_order": 0.65, "charge": -1.01, "hydrogen_bonds_accepted": 0, "angle_from_the_leaving_atom": 121}, {"atoms": "Si4–O16", "group": "OH", "length_ang": 1.757, "bond_order": 0.56, "charge": -0.89, "hydrogen_bonds_accepted": 1, "angle_from_the_leaving_atom": 90}]}, {"point": "saddle 2", "what": "Between the two ends of its descents, Si4–O5 breaks.", "unstable_mode_per_cm": "149i", "that_mode_mostly_changes": ["Si4–O5"], "free_energy_at_25_C_kJ_per_mol": {"ωB97M-V": 52.1, "PBE0-D3(BJ)": 56.3, "r²SCAN-D4": 46.5, "LC-ωPBE-D3(BJ)": 58.1}, "energy_without_thermal_terms_by_ωB97M-V_kJ_per_mol": -25.9, "centre": "Si4", "centre's_charge": 1.9, "centre's_neighbours": [{"atoms": "Si4–O5", "group": "OH, which leaves", "length_ang": 2.545, "bond_order": 0.16, "charge": -0.9, "hydrogen_bonds_accepted": 2}, {"atoms": "Si4–O3", "group": "O(Si)", "length_ang": 1.678, "bond_order": 0.64, "charge": -1.02, "hydrogen_bonds_accepted": 0, "angle_from_the_leaving_atom": 178}, {"atoms": "Si4–O6", "group": "O(Si)", "length_ang": 1.64, "bond_order": 0.69, "charge": -1.01, "hydrogen_bonds_accepted": 0, "angle_from_the_leaving_atom": 78}, {"atoms": "Si4–O12", "group": "O(Si)", "length_ang": 1.644, "bond_order": 0.68, "charge": -1.01, "hydrogen_bonds_accepted": 0, "angle_from_the_leaving_atom": 79}, {"atoms": "Si4–O14", "group": "OH", "length_ang": 1.618, "bond_order": 0.82, "charge": -0.91, "hydrogen_bonds_accepted": 0, "angle_from_the_leaving_atom": 82}]}, {"point": "the products' complex", "molecules": "Si₅H₇O₇⁻ + 4 H₂O", "free_energy_at_25_C_kJ_per_mol": {"ωB97M-V": -18.2, "PBE0-D3(BJ)": -16.1, "r²SCAN-D4": -19.9, "LC-ωPBE-D3(BJ)": -12.3, "ωB97M-V in C-PCM": -18.8}, "energy_without_thermal_terms_by_ωB97M-V_kJ_per_mol": -98.2, "centre": "Si4", "centre's_charge": 1.86, "centre's_neighbours": [{"atoms": "Si4–O5", "group": "OH₂, which leaves", "length_ang": 3.679, "bond_order": 0, "charge": -0.8, "hydrogen_bonds_accepted": 1}, {"atoms": "Si4–O3", "group": "O(Si)", "length_ang": 1.653, "bond_order": 0.67, "charge": -1.02, "hydrogen_bonds_accepted": 0}, {"atoms": "Si4–O6", "group": "O(Si)", "length_ang": 1.667, "bond_order": 0.64, "charge": -1.01, "hydrogen_bonds_accepted": 1}, {"atoms": "Si4–O12", "group": "O(Si)", "length_ang": 1.655, "bond_order": 0.66, "charge": -1.02, "hydrogen_bonds_accepted": 0}, {"atoms": "Si4–O13", "group": "O", "length_ang": 1.567, "bond_order": 1.04, "charge": -1.07, "hydrogen_bonds_accepted": 2}]}], "barrier": {"at_25_C_kJ_per_mol": {"ωB97M-V": 69.5, "LC-ωPBE-D3(BJ)": 69.7}, "range_over_the_methods_kJ_per_mol": 6.0, "that_range_as_percent_of_ωB97M-V's_barrier": 9, "by_ωB97M-V_it_runs": "from the reactants' complex to saddle 2", "its_parts_by_ωB97M-V_kJ_per_mol": {"energy_in_a_vacuum": 57.8, "the_continuum": 14.2, "zero_point_energy": -7.3, "thermal_enthalpy": -3.6, "minus_T_times_entropy": 8.5}, "the_same_rise_by_the_structures'_B3LYP-D4_kJ_per_mol": 76.1}, "rates": [{"celsius": 25, "barrier_by_ωB97M-V_kJ_per_mol": 69.5, "log10_of_the_rate_per_second_with_1_mol_per_L_of_etchant": {"ωB97M-V": 0.6, "PBE0-D3(BJ)": 0.2, "r²SCAN-D4": 1.3, "LC-ωPBE-D3(BJ)": 0.6, "ωB97M-V in C-PCM": 1.1}, "log10_of_the_dilute_rate_constant_from_the_separate_reactants_by_ωB97M-V_L_per_mol_s": 3.7}, {"celsius": 80, "barrier_by_ωB97M-V_kJ_per_mol": 70.6, "log10_of_the_rate_per_second_with_1_mol_per_L_of_etchant": {"ωB97M-V": 2.4, "PBE0-D3(BJ)": 2.1, "r²SCAN-D4": 3.0, "LC-ωPBE-D3(BJ)": 2.4, "ωB97M-V in C-PCM": 2.8}}], "other_saddles_or_held_points": {"about": "These are the structures' own B3LYP-D4 energies, with no thermal terms, above the reactants' complex. None is on the paths above.", "list": [{"between": ["intermediate 1", "an adduct"], "is_a_saddle": true, "energy_kJ_per_mol": 88.5, "changing_bonds_ang": ["O–H 1.05", "O–H 1.48", "O–H 1.16", "O–H 1.29"]}, {"between": ["intermediate 1", "an adduct"], "is_a_saddle": true, "energy_kJ_per_mol": 88.7, "changing_bonds_ang": ["O–H 1.05", "O–H 1.48", "O–H 1.15", "O–H 1.29"]}, {"between": ["the reactants' complex", "an adduct"], "is_a_saddle": true, "energy_kJ_per_mol": 91.2, "changing_bonds_ang": ["Si–O 2.25"]}, {"between": ["the products' complex", "an adduct"], "is_a_saddle": true, "energy_kJ_per_mol": 91.9, "changing_bonds_ang": ["Si–O 2.24"]}]}, "starts_in_the_search": 9137, "series": ["Si–OH on a siloxane cage, in which what changes is the cage", "Si–OH at a bridgehead of the cage Si(OSiH₂O)₃SiH with each etchant"], "structures_ang": {"the separate cluster": ["O 3.121 0.729 -0.788", "Si 1.586 0.390 -0.397", "O 1.394 -1.207 -0.616", "Si 0.344 -2.466 -0.473", "O -1.126 -1.880 -0.032", "Si -1.972 -0.577 0.472", "O -1.978 0.540 -0.719", "Si -1.043 1.428 -1.739", "O 0.536 1.197 -1.345", "O -1.230 0.056 1.782", "Si 0.129 0.795 2.339", "O 1.268 0.768 1.154", "H 3.446 1.640 -0.723", "H 0.219 -3.132 -1.781", "H 0.834 -3.377 0.578", "H -3.339 -0.963 0.806", "H -1.264 0.962 -3.120", "H -1.373 2.854 -1.568", "H -0.185 2.198 2.667", "H 0.635 0.046 3.503"], "the reactants' complex": ["O 2.092 2.266 -0.452", "Si 2.314 0.765 0.196", "O 1.234 -0.272 -0.464", "Si -0.390 -0.427 -0.739", "O -0.922 -1.890 -0.561", "O -0.640 0.211 -2.243", "Si 0.069 1.155 -3.376", "O 0.637 2.530 -2.666", "Si 0.968 3.181 -1.204", "O -0.398 3.190 -0.307", "Si -1.604 2.231 0.270", "O -1.090 0.671 0.304", "O -2.406 -2.564 1.516", "O 0.794 -3.685 0.358", "O -0.921 -0.682 2.888", "O 1.449 -2.209 2.655", "H 2.112 0.862 1.654", "H 3.672 0.308 -0.147", "H -1.897 -2.305 0.690", "H 1.211 0.448 -3.991", "H -0.948 1.532 -4.375", "H 1.465 4.544 -1.369", "H -1.907 2.639 1.653", "H -2.774 2.362 -0.621", "H -3.321 -2.296 1.348", "H 1.531 -3.746 -0.268", "H 0.166 -3.013 -0.042", "H -1.528 -1.377 2.536", "H -0.886 -0.042 2.154", "H 1.266 -2.745 1.851", "H 0.651 -1.643 2.752"], "saddle 1": ["O 2.438 1.607 -2.277", "Si 1.074 2.484 -2.589", "O -0.059 2.155 -1.463", "Si -0.766 0.824 -0.745", "O -2.319 1.323 -0.672", "O -0.392 -0.364 -1.812", "Si 0.696 -1.538 -2.145", "O 2.203 -0.993 -1.757", "Si 2.997 0.379 -1.357", "O 2.713 0.716 0.215", "Si 1.525 1.134 1.277", "O 0.070 0.712 0.660", "O -1.998 -1.021 0.383", "O -3.231 -0.201 2.515", "O -0.231 -2.396 1.678", "O -0.930 -0.923 3.949", "H 0.599 2.112 -3.938", "H 1.415 3.917 -2.508", "H -2.811 0.609 -0.217", "H 0.432 -2.749 -1.348", "H 0.637 -1.811 -3.593", "H 4.431 0.201 -1.572", "H 1.585 2.594 1.492", "H 1.736 0.384 2.527", "H -2.434 -1.611 -0.248", "H -2.820 -0.568 1.656", "H -3.973 -0.790 2.715", "H -0.893 -1.856 1.112", "H 0.639 -2.245 1.282", "H -0.552 -1.467 3.220", "H -1.781 -0.616 3.560"], "intermediate 1": ["O -0.552 3.025 -0.967", "Si -1.792 1.986 -0.577", "O -1.416 0.475 -0.993", "Si -0.217 -0.781 -0.576", "O -1.491 -1.846 -0.254", "O 0.448 0.240 0.610", "Si 1.839 1.074 0.778", "O 1.928 2.222 -0.405", "Si 0.960 2.864 -1.559", "O 0.934 1.873 -2.856", "Si 0.430 0.380 -3.350", "O 0.464 -0.679 -2.113", "O -1.201 0.045 2.988", "O 1.307 -2.690 2.454", "O -1.498 -2.717 2.416", "O 0.929 -2.023 -0.099", "H -2.978 2.422 -1.349", "H -2.044 2.151 0.872", "H -2.351 -1.439 -0.439", "H 3.030 0.210 0.640", "H 1.807 1.743 2.094", "H 1.487 4.170 -1.956", "H 1.396 -0.085 -4.366", "H -0.917 0.514 -3.942", "H -0.640 0.229 2.211", "H 1.565 -1.891 2.937", "H -0.529 -2.823 2.555", "H -1.395 -0.914 2.898", "H -1.560 -2.497 1.459", "H 0.845 -2.839 -0.612", "H 1.215 -2.399 1.502"], "saddle 2": ["O -0.076 0.982 -3.202", "Si 1.544 0.661 -3.110", "O 1.982 0.500 -1.549", "Si 1.428 -0.279 -0.171", "O 0.513 -1.449 1.896", "O 0.658 0.944 0.604", "Si 0.011 2.411 0.276", "O -0.954 2.302 -1.057", "Si -1.370 1.274 -2.252", "O -1.848 -0.142 -1.565", "Si -1.162 -1.611 -1.223", "O 0.410 -1.378 -0.848", "O -1.513 -0.159 2.772", "O 2.833 -0.798 0.442", "O 2.749 -1.708 2.987", "O -3.369 0.636 0.931", "H 2.283 1.799 -3.690", "H 1.785 -0.585 -3.867", "H -2.686 0.333 1.583", "H 1.077 3.392 -0.015", "H -0.811 2.825 1.425", "H -2.463 1.841 -3.037", "H -1.218 -2.471 -2.420", "H -1.913 -2.186 -0.093", "H -1.916 -0.719 3.451", "H 2.877 -1.138 1.373", "H -0.706 -0.699 2.416", "H 0.238 -2.325 1.594", "H 2.875 -0.988 3.623", "H -3.015 0.366 0.069", "H 1.756 -1.629 2.657"], "the products' complex": ["O -2.971 -2.183 0.570", "Si -2.581 -2.235 -1.030", "O -1.612 -0.968 -1.394", "Si -0.250 -0.181 -0.885", "O 1.606 2.586 0.674", "O -0.813 1.033 0.109", "Si -2.191 1.405 0.923", "O -2.641 0.123 1.853", "Si -2.516 -1.502 1.983", "O -0.961 -1.892 2.291", "Si 0.569 -1.617 1.735", "O 0.503 -1.235 0.146", "O 0.671 0.327 -2.046", "O 3.625 0.599 0.637", "O 3.214 -0.412 -1.951", "O 1.618 2.791 -2.079", "H -1.880 -3.508 -1.295", "H -3.822 -2.115 -1.816", "H 0.766 2.096 0.729", "H -1.902 2.546 1.809", "H -3.280 1.698 -0.030", "H -3.373 -1.982 3.064", "H 1.144 -0.502 2.512", "H 1.346 -2.860 1.888", "H 1.213 1.872 -2.112", "H 2.917 1.278 0.694", "H 3.514 0.210 -0.260", "H 3.247 -1.380 -1.985", "H 2.240 -0.181 -2.014", "H 0.939 3.383 -2.433", "H 1.663 2.804 -0.288"]}, "run_times": ["search by a learned potential (OrbMol-v2) plus a model of solvation (31 atoms): 1,201 s on 32 vCPUs (Intel Xeon).", "convergence of saddles, with the descents to their ends, by B3LYP-D4 in C-PCM water, in PySCF, 6 runs (31 atoms): 629 to 1,513 s each on 16 vCPUs (AMD EPYC, Intel Xeon).", "relaxation of the lowest candidates by B3LYP-D4 in C-PCM water, in PySCF, 3 runs (31 atoms): 615 to 818 s each on 16 vCPUs (AMD EPYC, Intel Xeon).", "vibrations by B3LYP-D4 in C-PCM water, in PySCF, 5 runs (31 atoms): 1,121 to 1,935 s each on 32 vCPUs (AMD EPYC).", "def2-TZVPD single points in PySCF, in four functionals in SMD water, and in ωB97M-V also in C-PCM and a vacuum, 7 runs (31 atoms): 890 to 1,348 s each on 8 vCPUs (AMD EPYC, Intel Xeon).", "search by a learned potential (OrbMol-v2) plus a model of solvation, 2 runs (11 to 20 atoms): 231 to 298 s each on 16 vCPUs (AMD EPYC).", "relaxation of the lowest candidates by B3LYP-D4 in C-PCM water, in PySCF (20 atoms): 63 s on 8 vCPUs (Intel Xeon).", "vibrations by B3LYP-D4 in C-PCM water, in PySCF (20 atoms): 506 s on 16 vCPUs (AMD EPYC).", "relaxation of the lowest candidates by B3LYP-D4 in C-PCM water, in PySCF, 2 runs (3 to 11 atoms): 17 to 108 s each on 4 vCPUs (AMD EPYC).", "vibrations by B3LYP-D4 in C-PCM water, in PySCF, 2 runs (3 to 11 atoms): 7 to 101 s each on 4 vCPUs (AMD EPYC).", "search by a learned potential (OrbMol-v2) plus a model of solvation (3 atoms): 10 s on 4 vCPUs (AMD EPYC).", "def2-TZVPD single points in PySCF, in four functionals in SMD water, and in ωB97M-V also in C-PCM and a vacuum, 3 runs (3 to 20 atoms): 18 to 708 s each on 4 vCPUs (AMD EPYC, Intel Xeon)."]}